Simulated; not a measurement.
{"material": "C2/c Nb₂O₅(100) on R3m Sb₂TeSe₂(0001)", "family": "junctions of semiconductors and insulators", "design": {"substrate": "Sb2TeSe2", "film": "Nb2O5", "fit": 1}, "method": "One abrupt interface between two stoichiometric slabs in vacuum, at 0 K, with the film strained to the substrate. Indices are on the axes of each space group's standard setting. Each crystal was relaxed beforehand in r²SCAN+rVV10 in VASP. The learned potential PET-MAD ranked its faces and endings, and with D3 chose the arrangement, and but for magnetic metals and some other magnets set the film's thinning and inner displacements and each slab's far face, which DFT holds as they are. r²SCAN+rVV10 in our DFT code (PAW, 480 eV, dipole correction) relaxed up to 6 Å on each side of the interface, and the same atoms of each slab alone, for up to three pairs of endings. The values are those of the pair with the highest work of separation less the cost of its two cuts, which is the potential's less what the bare slabs gain in DFT. Band edges are those of the unstrained bulk crystals in HSE06, plus any spin–orbit shift, lined up by the atoms' potentials in each slab's middle, and followed to the interface along any field there. The spin–orbit shifts of Sb₂TeSe₂ are HSE06's own, on that build. They're how far the whole zone's edges move, against the mean potential, when the coupling is turned on. The spin–orbit shifts of Nb₂O₅ are from r²SCAN in VASP. A bare slab's levels follow its field only until a band edge reaches the Fermi level, but the dipole follows it all the way, as the joined cell's levels do.", "check_against_measurements": {"summary": "The valence offsets were compared with published measurements on 103 pairs, whatever face was measured, and the conduction offsets on 40, many of them derived from measured gaps. They were 0.91 and 0.93 eV off (root mean square). Half of the valence offsets were within 0.38 eV, but 19 missed by over 1 eV, and the worst by 3.9 eV. Sorted afterwards, those with a face that is said to be made neutral by a partly filled plane, or with a warning of a field, did no better than predicting no change, and those with a gap of over 6 eV were about 1.2 eV off. The work and the dipole are unchecked. About a fifth of the library was added after this comparison: most of its magnets, ordered alloys and semimetals, every crystal of over 24 atoms, and those with Pr, Nd or a noble gas.", "properties": {"valence offset": {"bar": "missed, with a mean error in a change of 0.92 eV, against a bar of 0.35 and 1.76 for predicting no change", "least_change_taken_as_resolved": "0.95 eV"}, "conduction offset": {"bar": "missed, with a mean error in a change of 0.70 eV, against a bar of 0.35 and 1.42 for predicting no change", "least_change_taken_as_resolved": "0.95 eV"}}}, "known_limit": "Our DFT code often warns that a k-mesh, which is shifted off Γ, lacks the crystal's symmetry. For 107 bulk crystals with that warning, the HSE06 gaps were within 0.1 eV of VASP's. Its effect on the slabs is untested.", "warnings": ["Nothing tests how far the two crystals would react in time, or whether this interface could be grown. Other faces, endings or oxygen contents can give very different values."], "caution": "Some of these results are doubtful; see the notes after them.", "substrate": {"formula": "Sb2TeSe2", "space_group": "R3m", "lattice_lengths_A": [4.113, 4.113, 29.757], "face": "(0001)", "cells_in_the_ending": 1, "outer_planes_before_relaxing": "Te, Sb at 1.8 Å", "on_the_relaxed_bare_face": "each element's outermost atom lies at a depth of 0.0 Å for Te, 1.8 Å for Sb and 3.6 Å for Se", "hse06_gap_eV": 0.33, "r2scan_rvv10_gap_without_spin_orbit_coupling_eV": 0.57, "spin_orbit_coupling_included": true, "bare_ionisation_energy_eV": null, "bare_electron_affinity_eV": null}, "film": {"formula": "Nb2O5", "space_group": "C2/c", "lattice_lengths_A": [12.77, 4.868, 5.545], "face": "(100)", "cells_in_the_ending": 1, "outer_planes_before_relaxing": "O₂, Nb₂ at 0.8 Å, O₂ at 1.2 Å, O₂ at 2.5 Å", "on_the_relaxed_bare_face": "each element's outermost atom lies at a depth of 0.0 Å for O and 0.9 Å for Nb", "note": "The lattice lengths are the unstrained crystal's, and the bare levels the strained film's.", "hse06_gap_eV": 4.1, "r2scan_rvv10_gap_without_spin_orbit_coupling_eV": 3.09, "spin_orbit_coupling_included": true, "bare_ionisation_energy_eV": 8.88, "bare_electron_affinity_eV": 4.78}, "fit": "4 cells of Nb₂O₅(100) on 7 of Sb₂TeSe₂(0001), with [02-1] along [41-50], in 102.6 Å² and 273 atoms; the film is strained by −1.9% and −3.2% in the plane and +2.0% along its normal", "values": {"valence_offset_eV": -3.54, "conduction_offset_eV": 0.22, "work_of_separation_J_per_m2": 0.31, "shortest_distance_across_A": 3.07, "interface_dipole_eV": 0.38, "alignment": "straddling (type I), with the lower conduction edge in Sb₂TeSe₂ and the higher valence edge in Sb₂TeSe₂"}, "standard_errors": {"valence_offset_eV": 0.2, "conduction_offset_eV": 0.2, "interface_dipole_eV": 0.2}, "definitions": {"valence_offset_eV": "The film's valence edge less the substrate's.", "conduction_offset_eV": "The film's conduction edge less the substrate's.", "work_of_separation_J_per_m2": "The energy to part the interface into two relaxed slabs, with the film still strained.", "shortest_distance_across_A": "The shortest distance between an atom of the substrate and one of the film.", "interface_dipole_eV": "How far joining raises the film's levels against the substrate's, from where a common vacuum level puts them.", "standard_errors": "Rough allowances for tied endings, a field in a slab, charge in r²SCAN's bands or a semimetal's gap on the k-mesh. They aren't statistical, and leave out the method's own error."}, "search": ["the learned potential PET-MAD, with D3's dispersion, relaxed 32 placings, and has a work of separation of 0.38 J/m² for this one", "Sb₂TeSe₂ ends, before relaxing and in one cell of its face, in Te, Sb at 1.8 Å", "Nb₂O₅ ends, before relaxing and in one cell of its face, in O₂, Nb₂ at 0.8 Å, O₂ at 1.2 Å, O₂ at 2.5 Å"], "other_endings": [], "bonding": "shortest distance across 3.07 Å (O–Te, the film's atom first); contacts within 1.17 times their covalent radii and 0.7 Å of both atoms' shortest: none", "structure": {"cell_A": [[-2.057, 10.687, 0.0], [-8.227, -7.125, 0.0], [0.0, 0.0, 60.48]], "symbols": "Se Sb Se Sb Te Se Sb Se Sb Te Se Sb Se Sb Te Se Sb Se Sb Te Se Sb Se Sb Te Se Sb Se Sb Te Se Sb Se Sb Te Se Sb Se Sb Te Se Sb Se Sb Te Se Sb Se Sb Te Se Sb Se Sb Te Se Sb Se Sb Te Se Sb Se Sb Te Se Sb Se Sb Te Se Sb Se Sb Te Se Sb Se Sb Te Se Sb Se Sb Te Se Sb Se Sb Te Se Sb Se Sb Te Se Sb Se Sb Te Se Sb Se Sb Te O O Nb Nb O O O O O O Nb Nb O O O O Nb Nb O O O O O O Nb Nb O O O O Nb Nb O O O O O O Nb Nb O O O O Nb Nb O O O O O O Nb Nb O O O O Nb Nb O O O O O O Nb Nb O O O O Nb Nb O O O O O O Nb Nb O O O O Nb Nb O O O O O O Nb Nb O O O O Nb Nb O O O O O O Nb Nb O O O O Nb Nb O O O O O O Nb Nb O O O O Nb Nb O O O O O O Nb Nb O O O O Nb Nb O O O O O O Nb Nb O O O O Nb Nb O O O O O O Nb Nb O O", "substrate_atoms": 105, "positions_from_the_learned_potential_A": [[-6.17, -1.19, 6.52], [-4.11, -0.0, 8.01], [-4.11, -2.37, 9.84], [-6.17, -1.19, 11.69], [-6.17, -3.56, 13.46], [-4.11, -2.37, 16.45], [-6.17, -1.19, 17.96], [-6.17, -3.56, 19.76], [-4.11, -2.37, 21.61], [-6.17, -1.19, 23.38], [-6.17, -3.56, 26.37], [-4.11, -2.37, 27.87], [-6.19, -1.17, 29.63], [-4.13, 7.09, 31.55], [-4.13, -2.43, 33.24], [-8.22, 2.37, 6.52], [-6.17, 3.56, 8.01], [-6.16, 1.19, 9.84], [-8.23, 2.37, 11.69], [-8.23, 0.0, 13.46], [-6.17, 1.19, 16.45], [-8.23, 2.37, 17.96], [-8.23, 0.0, 19.76], [-6.17, 1.19, 21.61], [-8.23, 2.37, 23.38], [-8.23, 0.0, 26.37], [-6.17, 1.19, 27.87], [-8.22, 2.37, 29.67], [-4.13, -0.01, 31.56], [-6.16, 1.18, 33.36], [-4.11, 2.37, 6.52], [-2.05, 3.56, 8.01], [-2.05, 1.19, 9.84], [-4.11, 2.37, 11.69], [-4.11, 0.0, 13.46], [-2.06, 1.19, 16.45], [-4.11, 2.37, 17.96], [-4.11, 0.0, 19.76], [-2.06, 1.19, 21.61], [-4.11, 2.37, 23.38], [-4.11, 0.0, 26.37], [-2.06, 1.19, 27.87], [-4.1, 2.37, 29.66], [-0.04, -0.01, 31.52], [-2.09, 1.15, 33.29], [-6.17, 5.94, 6.52], [-4.11, 7.12, 8.01], [-4.11, 4.75, 9.84], [-6.17, 5.94, 11.69], [-6.17, 3.56, 13.46], [-4.11, 4.75, 16.45], [-6.17, 5.94, 17.96], [-6.17, 3.56, 19.76], [-4.11, 4.75, 21.61], [-6.17, 5.94, 23.38], [-6.17, 3.56, 26.37], [-4.11, 4.75, 27.87], [-6.16, 5.94, 29.67], [-2.08, 3.56, 31.58], [-4.12, 4.76, 33.34], [-8.22, -4.75, 6.52], [-6.17, -3.56, 8.01], [-8.22, 4.75, 9.84], [-8.23, -4.75, 11.69], [-10.28, 3.56, 13.46], [-8.23, 4.75, 16.45], [-8.23, -4.75, 17.96], [-10.28, 3.56, 19.76], [-8.23, 4.75, 21.61], [-8.23, -4.75, 23.38], [-10.28, 3.56, 26.37], [-8.23, 4.75, 27.87], [-8.25, -4.73, 29.64], [-6.17, 3.54, 31.59], [-8.24, 4.78, 33.21], [-2.05, 5.94, 6.52], [-8.22, -0.0, 8.01], [-8.22, -2.37, 9.84], [-2.06, 5.94, 11.69], [-2.06, 3.56, 13.46], [-8.23, -2.37, 16.45], [-2.06, 5.94, 17.96], [-2.06, 3.56, 19.76], [-8.23, -2.37, 21.61], [-2.06, 5.94, 23.38], [-2.06, 3.56, 26.37], [-8.23, -2.37, 27.87], [-2.03, 5.93, 29.67], [-6.19, -3.56, 31.49], [-8.23, -2.39, 33.31], [-2.05, -1.19, 6.52], [-10.28, 3.56, 8.01], [-2.05, 8.31, 9.84], [-2.06, -1.19, 11.69], [-4.11, 7.12, 13.46], [-2.06, 8.31, 16.45], [-2.06, -1.19, 17.96], [-4.11, 7.12, 19.76], [-2.06, 8.31, 21.61], [-2.06, -1.19, 23.38], [-4.11, 7.12, 26.37], [-2.06, 8.31, 27.87], [-2.07, -1.18, 29.67], [-8.25, 0.01, 31.61], [-2.08, 8.37, 33.29], [-8.38, 4.29, 53.96], [-7.23, -0.67, 53.96], [-7.24, 2.99, 53.08], [-5.55, -0.4, 53.09], [-6.07, 1.43, 53.04], [-8.79, 1.92, 53.05], [-5.86, -0.92, 51.3], [-7.16, 3.61, 51.3], [-7.12, 1.25, 49.97], [-9.5, 2.7, 49.97], [-6.02, -0.12, 49.57], [-7.79, 3.11, 49.57], [-1.47, 7.47, 48.71], [-5.82, 3.22, 48.7], [-5.63, 0.66, 47.62], [-7.96, 2.23, 47.63], [-9.29, 1.14, 46.76], [-5.99, 2.36, 46.76], [-8.21, -0.25, 46.38], [-4.27, 2.74, 46.38], [-6.63, 1.85, 45.03], [-9.47, 1.91, 45.02], [-7.88, 4.01, 43.67], [-6.68, -0.76, 43.67], [-6.8, 2.62, 43.29], [-4.96, -0.38, 43.29], [-5.32, 1.32, 42.42], [-8.13, 1.53, 42.42], [-6.4, 3.42, 41.32], [-5.14, -1.24, 41.33], [-4.92, 2.1, 40.49], [-8.29, 0.66, 40.5], [-8.96, 2.51, 40.06], [-6.58, 1.05, 40.07], [-8.92, 0.12, 38.75], [-5.11, 2.9, 38.72], [-4.86, 0.57, 37.04], [-7.31, 1.86, 37.01], [-8.88, 0.76, 37.0], [-5.43, 2.37, 36.96], [-7.7, -0.5, 36.07], [-8.88, 4.36, 36.15], [-1.69, 6.96, 53.96], [-0.54, 2.0, 53.96], [-8.79, -1.46, 53.08], [-7.09, -4.86, 53.09], [-7.61, -3.02, 53.04], [-2.11, 4.59, 53.05], [-7.4, -5.37, 51.3], [-8.71, -0.84, 51.3], [-8.67, -3.2, 49.97], [-2.82, 5.37, 49.97], [-7.57, -4.58, 49.57], [-9.33, -1.35, 49.57], [-3.01, 3.01, 48.71], [-7.36, -1.23, 48.7], [-7.17, -3.79, 47.62], [-1.27, 4.9, 47.63], [-2.6, 3.82, 46.76], [-7.53, -2.09, 46.76], [-1.52, 2.42, 46.38], [-5.81, -1.72, 46.38], [-8.17, -2.6, 45.03], [-2.79, 4.58, 45.02], [-9.42, -0.44, 43.67], [-8.22, -5.21, 43.67], [-8.34, -1.84, 43.29], [-6.5, -4.83, 43.29], [-6.86, -3.13, 42.42], [-1.44, 4.2, 42.42], [-7.94, -1.03, 41.33], [-6.68, -5.69, 41.34], [-6.46, -2.35, 40.49], [-1.61, 3.33, 40.5], [-2.28, 5.18, 40.06], [-8.13, -3.39, 40.07], [-2.26, 2.79, 38.75], [-6.64, -1.59, 38.71], [-6.41, -3.9, 36.84], [-8.86, -2.59, 37.03], [-2.19, 3.42, 37.01], [-6.99, -2.08, 36.94], [-0.98, 2.17, 36.12], [-2.17, 7.05, 36.1], [-4.78, -1.95, 53.96], [-5.68, 3.78, 53.96], [-5.7, 7.45, 53.08], [-4.01, 4.05, 53.09], [-4.53, 5.89, 53.04], [-5.19, -4.32, 53.05], [-4.31, 3.53, 51.3], [-3.56, -2.62, 51.3], [-5.58, 5.7, 49.97], [-5.9, -3.53, 49.97], [-4.48, 4.33, 49.57], [-4.19, -3.13, 49.57], [-8.15, 4.79, 48.71], [-4.28, 7.68, 48.7], [-4.08, 5.11, 47.62], [-6.42, 6.68, 47.63], [-7.75, 5.6, 46.76], [-4.44, 6.81, 46.76], [-6.67, 4.2, 46.38], [-2.72, 7.19, 46.38], [-5.08, 6.3, 45.03], [-5.87, -4.33, 45.02], [-4.28, -2.22, 43.67], [-5.14, 3.69, 43.67], [-5.25, 7.07, 43.29], [-3.41, 4.07, 43.29], [-3.77, 5.77, 42.42], [-6.59, 5.98, 42.42], [-4.86, 7.87, 41.33], [-3.6, 3.21, 41.33], [-3.37, 6.54, 40.51], [-6.75, 5.12, 40.49], [-5.36, -3.72, 40.07], [-5.04, 5.51, 40.07], [-7.39, 4.63, 38.73], [-3.55, 7.37, 38.76], [-3.35, 4.99, 37.08], [-5.75, 6.31, 37.01], [-7.32, 5.21, 36.96], [-3.88, 6.83, 37.01], [-6.17, 3.95, 36.05], [-5.25, -1.74, 36.06], [-3.24, 2.5, 53.96], [-4.14, 8.23, 53.96], [-2.1, 1.21, 53.08], [-2.47, 8.5, 53.09], [-0.93, -0.35, 53.04], [-3.65, 0.13, 53.05], [-2.77, 7.99, 51.3], [-2.02, 1.83, 51.3], [-1.98, -0.53, 49.97], [-4.36, 0.92, 49.97], [-2.94, 8.78, 49.57], [-2.64, 1.32, 49.57], [-4.55, -1.44, 48.71], [-0.68, 1.44, 48.7], [-2.54, 9.57, 47.62], [-2.82, 0.45, 47.63], [-4.15, -0.64, 46.76], [-0.85, 0.58, 46.76], [-3.07, -2.04, 46.38], [-7.35, -6.17, 46.38], [-1.49, 0.07, 45.03], [-4.33, 0.13, 45.02], [-2.74, 2.23, 43.67], [-3.59, 8.15, 43.67], [-1.65, 0.84, 43.29], [-1.87, 8.53, 43.29], [-2.23, 10.23, 42.42], [-2.99, -0.25, 42.42], [-1.26, 1.64, 41.34], [-2.05, 7.67, 41.34], [-8.0, -6.82, 40.51], [-3.15, -1.12, 40.5], [-3.82, 0.73, 40.06], [-1.45, -0.72, 40.07], [-3.8, -1.65, 38.75], [-8.19, -5.99, 38.77], [-1.84, 9.41, 37.05], [-2.18, 0.09, 37.0], [-3.73, -1.03, 36.99], [-0.3, 0.58, 37.02], [-4.59, 8.4, 36.1], [-3.71, 2.67, 36.06]], "relaxed_positions_A": [[-6.17, -1.19, 6.52], [-4.11, -0.0, 8.01], [-4.11, -2.37, 9.84], [-6.17, -1.19, 11.69], [-6.17, -3.56, 13.46], [-4.11, -2.37, 16.45], [-6.17, -1.19, 17.96], [-6.17, -3.56, 19.76], [-4.11, -2.37, 21.61], [-6.17, -1.19, 23.38], [-6.17, -3.56, 26.37], [-4.11, -2.37, 27.87], [-6.18, -1.17, 29.66], [-4.12, 7.11, 31.53], [-4.11, -2.41, 33.25], [-8.22, 2.37, 6.52], [-6.17, 3.56, 8.01], [-6.16, 1.19, 9.84], [-8.23, 2.37, 11.69], [-8.23, 0.0, 13.46], [-6.17, 1.19, 16.45], [-8.23, 2.37, 17.96], [-8.23, 0.0, 19.76], [-6.17, 1.19, 21.61], [-8.23, 2.37, 23.38], [-8.23, 0.0, 26.37], [-6.17, 1.19, 27.87], [-8.21, 2.37, 29.71], [-4.1, -0.01, 31.52], [-6.15, 1.19, 33.35], [-4.11, 2.37, 6.52], [-2.05, 3.56, 8.01], [-2.05, 1.19, 9.84], [-4.11, 2.37, 11.69], [-4.11, 0.0, 13.46], [-2.06, 1.19, 16.45], [-4.11, 2.37, 17.96], [-4.11, 0.0, 19.76], [-2.06, 1.19, 21.61], [-4.11, 2.37, 23.38], [-4.11, 0.0, 26.37], [-2.06, 1.19, 27.87], [-4.09, 2.38, 29.69], [-0.02, 0.0, 31.5], [-2.07, 1.14, 33.3], [-6.17, 5.94, 6.52], [-4.11, 7.12, 8.01], [-4.11, 4.75, 9.84], [-6.17, 5.94, 11.69], [-6.17, 3.56, 13.46], [-4.11, 4.75, 16.45], [-6.17, 5.94, 17.96], [-6.17, 3.56, 19.76], [-4.11, 4.75, 21.61], [-6.17, 5.94, 23.38], [-6.17, 3.56, 26.37], [-4.11, 4.75, 27.87], [-6.15, 5.94, 29.71], [-2.05, 3.56, 31.55], [-4.1, 4.77, 33.34], [-8.22, -4.75, 6.52], [-6.17, -3.56, 8.01], [-8.22, 4.75, 9.84], [-8.23, -4.75, 11.69], [-10.28, 3.56, 13.46], [-8.23, 4.75, 16.45], [-8.23, -4.75, 17.96], [-10.28, 3.56, 19.76], [-8.23, 4.75, 21.61], [-8.23, -4.75, 23.38], [-10.28, 3.56, 26.37], [-8.23, 4.75, 27.87], [-8.25, -4.74, 29.67], [-6.16, 3.56, 31.57], [-8.21, 4.79, 33.24], [-2.05, 5.94, 6.52], [-8.22, -0.0, 8.01], [-8.22, -2.37, 9.84], [-2.06, 5.94, 11.69], [-2.06, 3.56, 13.46], [-8.23, -2.37, 16.45], [-2.06, 5.94, 17.96], [-2.06, 3.56, 19.76], [-8.23, -2.37, 21.61], [-2.06, 5.94, 23.38], [-2.06, 3.56, 26.37], [-8.23, -2.37, 27.87], [-2.02, 5.93, 29.71], [-6.17, -3.56, 31.48], [-8.21, -2.4, 33.32], [-2.05, -1.19, 6.52], [-10.28, 3.56, 8.01], [-2.05, 8.31, 9.84], [-2.06, -1.19, 11.69], [-4.11, 7.12, 13.46], [-2.06, 8.31, 16.45], [-2.06, -1.19, 17.96], [-4.11, 7.12, 19.76], [-2.06, 8.31, 21.61], [-2.06, -1.19, 23.38], [-4.11, 7.12, 26.37], [-2.06, 8.31, 27.87], [-2.06, -1.18, 29.7], [-8.23, 0.01, 31.58], [-2.05, 8.37, 33.3], [-8.38, 4.27, 53.97], [-7.23, -0.68, 53.98], [-7.24, 2.98, 53.09], [-5.55, -0.41, 53.1], [-6.07, 1.42, 53.05], [-8.79, 1.91, 53.06], [-5.85, -0.93, 51.32], [-7.16, 3.6, 51.32], [-7.12, 1.24, 49.98], [-9.5, 2.69, 49.98], [-6.02, -0.14, 49.58], [-7.78, 3.09, 49.58], [-1.46, 7.46, 48.72], [-5.82, 3.21, 48.72], [-5.62, 0.65, 47.63], [-7.96, 2.22, 47.65], [-9.29, 1.13, 46.77], [-5.99, 2.35, 46.77], [-8.21, -0.26, 46.39], [-4.26, 2.73, 46.39], [-6.63, 1.84, 45.04], [-9.47, 1.9, 45.04], [-7.88, 4.0, 43.68], [-6.68, -0.77, 43.69], [-6.79, 2.61, 43.3], [-4.96, -0.39, 43.3], [-5.32, 1.31, 42.44], [-8.13, 1.52, 42.43], [-6.41, 3.41, 41.34], [-5.15, -1.25, 41.35], [-4.94, 2.11, 40.48], [-8.32, 0.65, 40.49], [-8.97, 2.51, 40.08], [-6.59, 1.04, 40.09], [-8.95, 0.12, 38.77], [-5.14, 2.9, 38.74], [-4.87, 0.55, 37.07], [-7.32, 1.84, 37.03], [-8.94, 0.76, 37.0], [-5.49, 2.38, 36.95], [-7.66, -0.49, 36.11], [-8.87, 4.29, 36.2], [-1.69, 6.95, 53.97], [-0.54, 1.99, 53.98], [-8.78, -1.47, 53.09], [-7.09, -4.87, 53.1], [-7.61, -3.03, 53.05], [-2.11, 4.58, 53.06], [-7.4, -5.38, 51.32], [-8.7, -0.85, 51.32], [-8.67, -3.22, 49.98], [-2.82, 5.36, 49.98], [-7.57, -4.59, 49.58], [-9.33, -1.36, 49.58], [-3.01, 3.0, 48.72], [-7.36, -1.24, 48.72], [-7.17, -3.8, 47.63], [-1.27, 4.89, 47.65], [-2.6, 3.8, 46.77], [-7.53, -2.1, 46.77], [-1.52, 2.41, 46.39], [-5.81, -1.73, 46.39], [-8.17, -2.61, 45.04], [-2.79, 4.57, 45.04], [-9.42, -0.45, 43.68], [-8.22, -5.22, 43.69], [-8.34, -1.85, 43.3], [-6.5, -4.84, 43.3], [-6.86, -3.14, 42.44], [-1.44, 4.19, 42.43], [-7.95, -1.04, 41.35], [-6.68, -5.7, 41.36], [-6.48, -2.34, 40.48], [-1.63, 3.32, 40.5], [-2.29, 5.17, 40.09], [-8.14, -3.4, 40.09], [-2.29, 2.78, 38.78], [-6.66, -1.59, 38.73], [-6.42, -3.92, 36.89], [-8.87, -2.6, 37.06], [-2.26, 3.43, 37.01], [-7.05, -2.07, 36.94], [-0.95, 2.18, 36.16], [-2.16, 6.98, 36.15], [-4.78, -1.96, 53.97], [-5.68, 3.77, 53.98], [-5.7, 7.43, 53.09], [-4.01, 4.04, 53.1], [-4.52, 5.88, 53.05], [-5.19, -4.33, 53.06], [-4.31, 3.52, 51.32], [-3.56, -2.63, 51.32], [-5.58, 5.69, 49.98], [-5.9, -3.54, 49.98], [-4.48, 4.32, 49.58], [-4.18, -3.14, 49.58], [-8.15, 4.78, 48.72], [-4.28, 7.67, 48.72], [-4.08, 5.1, 47.63], [-6.41, 6.67, 47.65], [-7.75, 5.59, 46.77], [-4.44, 6.8, 46.77], [-6.67, 4.19, 46.39], [-2.72, 7.18, 46.39], [-5.08, 6.29, 45.04], [-5.87, -4.34, 45.04], [-4.28, -2.23, 43.68], [-5.14, 3.68, 43.69], [-5.25, 7.06, 43.3], [-3.41, 4.06, 43.3], [-3.77, 5.76, 42.44], [-6.58, 5.97, 42.43], [-4.86, 7.87, 41.36], [-3.6, 3.21, 41.35], [-3.39, 6.55, 40.5], [-6.78, 5.11, 40.49], [-5.37, -3.73, 40.1], [-5.05, 5.5, 40.09], [-7.42, 4.62, 38.75], [-3.58, 7.38, 38.78], [-3.36, 4.97, 37.13], [-5.76, 6.3, 37.06], [-7.37, 5.21, 36.96], [-3.93, 6.84, 37.01], [-6.13, 3.96, 36.09], [-5.24, -1.82, 36.12], [-3.24, 2.49, 53.97], [-4.14, 8.22, 53.98], [-2.1, 1.2, 53.09], [-2.46, 8.49, 53.1], [-0.93, -0.36, 53.05], [-3.65, 0.12, 53.06], [-2.77, 7.98, 51.32], [-2.02, 1.82, 51.32], [-1.98, -0.54, 49.98], [-4.36, 0.91, 49.98], [-2.94, 8.77, 49.58], [-2.64, 1.31, 49.58], [-4.55, -1.45, 48.72], [-0.68, 1.43, 48.72], [-2.54, 9.56, 47.63], [-2.81, 0.44, 47.65], [-4.15, -0.65, 46.77], [-0.84, 0.57, 46.77], [-3.07, -2.05, 46.39], [-7.35, -6.18, 46.39], [-1.48, 0.06, 45.04], [-4.33, 0.11, 45.04], [-2.74, 2.22, 43.68], [-3.59, 8.13, 43.69], [-1.65, 0.83, 43.3], [-1.87, 8.52, 43.3], [-2.23, 10.21, 42.44], [-2.99, -0.26, 42.43], [-1.27, 1.63, 41.36], [-2.06, 7.66, 41.36], [-8.02, -6.81, 40.5], [-3.18, -1.13, 40.5], [-3.84, 0.72, 40.09], [-1.46, -0.73, 40.1], [-3.83, -1.66, 38.77], [-8.21, -5.99, 38.79], [-1.84, 9.4, 37.09], [-2.18, 0.07, 37.04], [-3.78, -1.02, 37.0], [-0.35, 0.61, 37.02], [-4.56, 8.41, 36.14], [-3.7, 2.61, 36.1]], "largest_force_eV_per_A": 0.021}, "notes_on_the_results": {"warnings": ["The slab of Sb₂TeSe₂ carries a field, by which its levels are put 0.41 eV lower at the interface than in its middle. The values are less sure for that.", "In the slab of Sb₂TeSe₂, the elements' potentials have shifted from the bulk's by amounts that differ by 0.33 eV, and their mean places its edges.", "Spin–orbit coupling may close or invert Sb₂TeSe₂'s gap, so its edges may be out by a few tenths of an eV.", "The slab of Nb₂O₅ carries a field, by which its levels are put 0.15 eV lower at the interface than in its middle. The values are less sure for that.", "In r²SCAN's narrower gaps the two crystals' bands overlap, so charge that passes between them may make the offsets too small.", "The comparison with measurements had no search of the whole zone, and took every spin–orbit shift from r²SCAN, so it doesn't test how the edges of Sb₂TeSe₂ are found here."], "why_null": "Values of bare_ionisation_energy_eV and bare_electron_affinity_eV that aren't known to be sound are left out."}, "run_times": ["structure search with the learned potential PET-MAD and D3 (273 atoms): 870 s on 16 vCPUs (AMD EPYC).", "r²SCAN+rVV10 potentials and edges of a bulk crystal in our DFT code, 2 runs (5 to 14 atoms): 6 to 8 s each on 16 vCPUs (AMD EPYC, Intel Xeon).", "HSE06 band edges of a bulk crystal in our DFT code, 2 runs (5 to 14 atoms): 19 to 21 s each on 16 vCPUs (Intel Xeon).", "r²SCAN+rVV10 relaxation of a slab in our DFT code, 3 runs (105 to 273 atoms): 130 to 690 s each on 16 vCPUs (AMD EPYC).", "r²SCAN+rVV10 single point of a slab in our DFT code, 3 runs (105 to 273 atoms): 85 to 359 s each on 16 vCPUs (Intel Xeon).", "HSE06 band edges of Sb₂TeSe₂, at listed points and over the zone, in our DFT code (5 atoms): 22 s on 16 vCPUs (Intel Xeon).", "HSE06 band edges of Sb₂TeSe₂ over the zone, without and with spin–orbit coupling, each started from r²SCAN, in our DFT code (5 atoms): 251 s on 16 vCPUs (Intel Xeon).", "HSE06 band edges of Nb₂O₅, at listed points and over the zone, in our DFT code (14 atoms): 18 s on 16 vCPUs (AMD EPYC)."]}